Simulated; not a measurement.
{"material": "Pmc2₁ AlInN₂(110) [wurtzite (10-10)] on Fmmm Cs₂P₃(111)", "family": "junctions of semiconductors and insulators", "design": {"substrate": "Cs2P3", "film": "AlInN2", "fit": 1}, "method": "One abrupt interface between two stoichiometric slabs in vacuum, at 0 K, with the film strained to the substrate. Indices are on the axes of each space group's standard setting. Each crystal was relaxed beforehand in r²SCAN+rVV10 in VASP. The learned potential PET-MAD ranked its faces and endings, and with D3 chose the arrangement, and but for magnetic metals and some other magnets set the film's thinning and inner displacements and each slab's far face, which DFT holds as they are. r²SCAN+rVV10 in our DFT code (PAW, 480 eV, dipole correction) relaxed up to 6 Å on each side of the interface, and the same atoms of each slab alone, for up to three pairs of endings. The values are those of the pair with the highest work of separation less the cost of its two cuts, which is the potential's less what the bare slabs gain in DFT. Band edges are those of the unstrained bulk crystals in HSE06, plus any spin–orbit shift from r²SCAN in VASP, lined up by the atoms' potentials in each slab's middle, and followed to the interface along any field there.", "check_against_measurements": {"summary": "The valence offsets were compared with published measurements on 103 pairs, whatever face was measured, and the conduction offsets on 40, many of them derived from measured gaps. They were 0.91 and 0.93 eV off (root mean square). Half of the valence offsets were within 0.38 eV, but 19 missed by over 1 eV, and the worst by 3.9 eV. Sorted afterwards, those with a face that is said to be made neutral by a partly filled plane, or with a warning of a field, did no better than predicting no change, and those with a gap of over 6 eV were about 1.2 eV off. The work and the dipole are unchecked. About a fifth of the library was added after this comparison: most of its magnets, ordered alloys and semimetals, every crystal of over 24 atoms, and those with Pr, Nd or a noble gas.", "properties": {"valence offset": {"bar": "missed, with a mean error in a change of 0.92 eV, against a bar of 0.35 and 1.76 for predicting no change", "least_change_taken_as_resolved": "0.95 eV"}, "conduction offset": {"bar": "missed, with a mean error in a change of 0.70 eV, against a bar of 0.35 and 1.42 for predicting no change", "least_change_taken_as_resolved": "0.95 eV"}}}, "known_limit": "Our DFT code often warns that a k-mesh, which is shifted off Γ, lacks the crystal's symmetry. For 107 bulk crystals with that warning, the HSE06 gaps were within 0.1 eV of VASP's. Its effect on the slabs is untested.", "warnings": ["AlInN₂ is a small ordered cell, which stands for a crystal whose mixed atoms are usually disordered. Its gap and band edges may differ from a random one's by a few tenths of an eV.", "Nothing tests how far the two crystals would react in time, or whether this interface could be grown. Other faces, endings or oxygen contents can give very different values."], "substrate": {"formula": "Cs2P3", "space_group": "Fmmm", "lattice_lengths_A": [9.42, 9.976, 14.971], "face": "(111)", "cells_in_the_ending": 1, "outer_planes_before_relaxing": "Cs₂P, P₂ at 1.0 Å, P₂ at 2.6 Å", "on_the_relaxed_bare_face": "each element's outermost atom lies at a depth of 0.0 Å for Cs and 0.0 Å for P", "hse06_gap_eV": 1.39, "r2scan_rvv10_gap_without_spin_orbit_coupling_eV": 1.02, "spin_orbit_coupling_included": true, "bare_ionisation_energy_eV": 2.68, "bare_electron_affinity_eV": 1.29}, "film": {"formula": "AlInN2", "space_group": "Pmc2_1", "lattice_lengths_A": [3.288, 5.762, 5.368], "face": "(110)", "cells_in_the_ending": 1, "outer_planes_before_relaxing": "AlInN₂, AlInN₂ at 1.0 Å, AlInN₂ at 2.9 Å", "on_the_relaxed_bare_face": "each element's outermost atom lies at a depth of 0.0 Å for N, 0.1 Å for In and 0.3 Å for Al", "note": "The lattice lengths are the unstrained crystal's, and the bare levels the strained film's.", "hse06_gap_eV": 2.51, "r2scan_rvv10_gap_without_spin_orbit_coupling_eV": 1.75, "spin_orbit_coupling_included": true, "bare_ionisation_energy_eV": 6.11, "bare_electron_affinity_eV": 3.6}, "fit": "3 cells of AlInN₂(110) on 2 of Cs₂P₃(111), with [1-10] along [1-10], in 112.9 Å² and 248 atoms; the film is strained by +4.2% and +1.5% in the plane and −1.9% along its normal", "values": {"valence_offset_eV": -1.38, "conduction_offset_eV": -0.26, "work_of_separation_J_per_m2": 0.56, "shortest_distance_across_A": 2.52, "interface_dipole_eV": 2.04, "alignment": "staggered (type II), with the lower conduction edge in AlInN₂ and the higher valence edge in Cs₂P₃"}, "standard_errors": {}, "definitions": {"valence_offset_eV": "The film's valence edge less the substrate's.", "conduction_offset_eV": "The film's conduction edge less the substrate's.", "work_of_separation_J_per_m2": "The energy to part the interface into two relaxed slabs, with the film still strained.", "shortest_distance_across_A": "The shortest distance between an atom of the substrate and one of the film.", "interface_dipole_eV": "How far joining raises the film's levels against the substrate's, from where a common vacuum level puts them."}, "search": ["the learned potential PET-MAD, with D3's dispersion, relaxed 32 placings, and has a work of separation of 0.57 J/m² for this one", "Cs₂P₃ ends, before relaxing and in one cell of its face, in Cs₂P, P₂ at 1.0 Å, P₂ at 2.6 Å", "AlInN₂ ends, before relaxing and in one cell of its face, in AlInN₂, AlInN₂ at 1.0 Å, AlInN₂ at 2.9 Å", "AlInN₂'s indices are on its ordered cell's axes, and its (110) is the (10-10) face of its parent wurtzite"], "other_endings": [], "bonding": "shortest distance across 2.52 Å (Al–P, the film's atom first); contacts within 1.17 times their covalent radii and 0.7 Å of both atoms' shortest: Al–P 0.9 per nm² at 2.52 Å, N–Cs 6.2 per nm² at 2.89–3.59 Å, Al–Cs 3.5 per nm² at 3.27–3.69 Å, In–Cs 1.8 per nm² at 3.52–4.03 Å", "structure": {"cell_A": [[6.86, 0.0, 0.0], [-0.393, 16.463, 0.0], [0.0, 0.0, 56.0]], "symbols": "Cs P Cs P P P P Cs P Cs Cs P Cs P P P P Cs P Cs Cs P Cs P P P P Cs P Cs Cs P Cs P P P P Cs P Cs Cs P Cs P P P P Cs P Cs Cs P Cs P P P P Cs P Cs Cs P Cs P P P P Cs P Cs Cs P Cs P P P P Cs P Cs N In Al N N Al In N N In Al N N Al In N N In Al N N Al In N N In Al N N Al In N N In Al N N Al In N N In Al N N Al In N N In Al N N Al In N N In Al N N Al In N N In Al N N Al In N N In Al N N Al In N N In Al N N Al In N N In Al N N Al In N N In Al N N Al In N N In Al N N Al In N N In Al N N Al In N N In Al N N Al In N N In Al N N Al In N N In Al N N Al In N N In Al N N Al In N N In Al N N Al In N N In Al N N Al In N", "substrate_atoms": 80, "positions_from_the_learned_potential_A": [[3.48, 2.45, 6.86], [0.0, 1.28, 7.01], [5.48, 6.58, 7.25], [2.0, 7.98, 7.85], [-0.02, 3.25, 7.84], [4.33, 0.21, 9.49], [5.6, 3.7, 9.54], [2.17, 5.14, 10.26], [4.32, 2.18, 10.36], [0.84, 0.96, 10.51], [0.36, 7.94, 13.12], [3.72, 6.71, 13.24], [5.88, 3.72, 13.36], [2.45, 5.16, 14.02], [0.49, 0.43, 14.14], [1.18, 5.59, 15.69], [6.07, 0.85, 15.81], [2.64, 2.3, 16.47], [1.18, 7.54, 16.58], [4.54, 6.3, 16.71], [0.75, 5.09, 19.35], [4.11, 3.86, 19.47], [6.27, 0.87, 19.59], [2.84, 2.31, 20.24], [4.11, 5.81, 20.36], [1.57, 2.74, 21.92], [2.84, 6.24, 22.04], [6.27, 7.68, 22.7], [1.57, 4.69, 22.81], [4.93, 3.45, 22.94], [1.46, 2.32, 25.69], [4.8, 1.01, 25.57], [3.03, 6.21, 26.09], [6.33, 7.63, 26.72], [4.88, 2.94, 26.51], [5.15, 8.21, 28.47], [3.9, 3.36, 28.34], [0.27, 4.8, 29.08], [2.59, 1.88, 29.12], [6.06, 0.18, 28.86], [-0.14, 10.68, 6.86], [3.23, 9.51, 7.01], [1.85, 14.81, 7.25], [5.24, 16.21, 7.85], [3.21, 11.48, 7.84], [0.7, 8.44, 9.49], [1.97, 11.93, 9.54], [5.41, 13.37, 10.26], [0.7, 10.41, 10.36], [4.07, 9.19, 10.51], [3.59, 16.18, 13.12], [0.09, 14.94, 13.24], [2.25, 11.95, 13.36], [5.68, 13.39, 14.02], [3.72, 8.66, 14.14], [4.41, 13.82, 15.69], [2.45, 9.09, 15.81], [5.88, 10.53, 16.47], [4.41, 15.77, 16.58], [0.91, 14.53, 16.71], [3.99, 13.33, 19.35], [0.49, 12.09, 19.47], [2.64, 9.1, 19.59], [6.07, 10.54, 20.24], [0.49, 14.04, 20.36], [4.8, 10.97, 21.92], [6.07, 14.47, 22.04], [2.64, 15.91, 22.7], [4.8, 12.92, 22.81], [1.3, 11.69, 22.94], [4.21, 10.26, 25.43], [0.72, 9.11, 25.78], [6.47, 14.49, 25.68], [3.09, 16.01, 26.39], [0.67, 11.13, 26.46], [2.2, 16.35, 28.3], [6.15, 11.71, 27.98], [2.69, 12.99, 28.77], [4.9, 10.28, 28.92], [1.56, 9.18, 29.24], [-0.02, 8.14, 49.07], [-0.01, 10.19, 49.09], [3.51, 10.17, 48.89], [3.72, 8.43, 49.14], [5.03, 11.15, 48.49], [5.07, 13.08, 48.39], [1.79, 13.08, 48.46], [1.88, 10.87, 48.31], [5.12, 8.06, 46.47], [5.17, 10.27, 46.42], [1.82, 10.26, 46.42], [2.01, 8.37, 46.38], [3.33, 11.1, 45.66], [3.38, 13.02, 45.56], [0.06, 13.05, 45.58], [0.2, 10.82, 45.52], [3.44, 8.05, 43.72], [3.46, 10.26, 43.68], [0.13, 10.27, 43.67], [0.31, 8.36, 43.57], [1.64, 11.08, 42.86], [1.7, 13.0, 42.77], [5.21, 13.03, 42.75], [5.36, 10.81, 42.72], [1.76, 8.05, 40.92], [1.78, 10.26, 40.88], [5.3, 10.27, 40.87], [5.49, 8.36, 40.77], [-0.04, 11.08, 40.06], [0.02, 13.0, 39.97], [3.53, 13.03, 39.95], [3.67, 10.81, 39.92], [0.07, 8.05, 38.12], [0.09, 10.26, 38.08], [3.62, 10.27, 38.07], [3.8, 8.36, 37.97], [5.13, 11.08, 37.26], [5.19, 13.0, 37.17], [1.84, 13.03, 37.15], [1.99, 10.81, 37.12], [5.24, 8.08, 35.32], [5.25, 10.29, 35.26], [1.94, 10.27, 35.29], [2.1, 8.35, 35.14], [3.41, 11.11, 34.45], [3.51, 13.01, 34.44], [0.12, 13.01, 34.47], [0.33, 10.8, 34.38], [3.6, 8.1, 32.52], [3.52, 10.29, 32.42], [0.26, 10.3, 32.5], [0.42, 8.38, 32.31], [1.71, 11.15, 31.63], [1.79, 12.88, 32.09], [5.33, 12.89, 31.79], [5.47, 10.84, 31.83], [0.11, 2.66, 49.07], [0.12, 4.7, 49.09], [3.64, 4.69, 48.89], [3.85, 2.94, 49.14], [5.16, 5.66, 48.49], [5.2, 7.59, 48.39], [1.92, 7.59, 48.46], [2.01, 5.39, 48.31], [5.25, 2.58, 46.47], [5.3, 4.78, 46.42], [1.95, 4.77, 46.42], [2.14, 2.88, 46.38], [3.46, 5.61, 45.66], [3.51, 7.53, 45.56], [0.19, 7.56, 45.58], [0.33, 5.33, 45.52], [3.57, 2.56, 43.72], [3.59, 4.77, 43.68], [0.26, 4.78, 43.67], [0.44, 2.87, 43.57], [1.77, 5.59, 42.86], [1.83, 7.51, 42.77], [5.35, 7.54, 42.75], [5.49, 5.32, 42.72], [1.89, 2.56, 40.92], [1.91, 4.77, 40.88], [5.43, 4.78, 40.87], [5.62, 2.87, 40.77], [0.09, 5.59, 40.06], [0.15, 7.51, 39.97], [3.66, 7.54, 39.95], [3.8, 5.32, 39.92], [0.2, 2.56, 38.12], [0.22, 4.77, 38.08], [3.75, 4.78, 38.07], [3.93, 2.87, 37.97], [5.26, 5.59, 37.26], [5.32, 7.51, 37.17], [1.98, 7.54, 37.15], [2.12, 5.32, 37.12], [5.37, 2.57, 35.28], [5.37, 4.79, 35.25], [2.07, 4.8, 35.28], [2.22, 2.88, 35.17], [3.55, 5.61, 34.41], [3.66, 7.51, 34.4], [0.24, 7.52, 34.4], [0.44, 5.31, 34.36], [3.65, 2.63, 32.53], [3.67, 4.84, 32.34], [0.38, 4.83, 32.48], [0.55, 2.9, 32.27], [1.83, 5.65, 31.61], [1.96, 7.37, 32.07], [5.46, 7.47, 31.5], [5.62, 5.39, 31.7], [-0.15, 13.63, 49.07], [-0.14, 15.68, 49.09], [3.38, 15.66, 48.89], [3.59, 13.92, 49.14], [5.29, 0.18, 48.49], [5.33, 2.1, 48.39], [2.05, 2.11, 48.46], [1.75, 16.36, 48.31], [4.99, 13.55, 46.47], [5.04, 15.75, 46.42], [1.69, 15.75, 46.42], [1.88, 13.85, 46.38], [3.59, 0.12, 45.66], [3.64, 2.05, 45.56], [0.32, 2.07, 45.58], [0.07, 16.31, 45.52], [3.31, 13.53, 43.72], [3.33, 15.75, 43.68], [-0.0, 15.76, 43.67], [0.18, 13.85, 43.57], [1.91, 0.11, 42.86], [1.97, 2.02, 42.77], [5.48, 2.05, 42.75], [5.22, 16.3, 42.72], [1.63, 13.53, 40.92], [1.65, 15.75, 40.88], [5.17, 15.76, 40.87], [5.36, 13.85, 40.77], [0.22, 0.11, 40.06], [0.28, 2.02, 39.97], [3.79, 2.05, 39.95], [3.54, 16.3, 39.92], [-0.06, 13.53, 38.12], [-0.04, 15.75, 38.08], [3.49, 15.76, 38.07], [3.67, 13.85, 37.97], [5.4, 0.11, 37.26], [5.46, 2.02, 37.17], [2.11, 2.05, 37.15], [1.85, 16.3, 37.12], [5.1, 13.57, 35.32], [5.09, 15.81, 35.25], [1.79, 15.78, 35.28], [1.96, 13.85, 35.16], [3.66, 0.14, 34.44], [3.74, 2.04, 34.4], [0.43, 2.03, 34.37], [0.16, 16.28, 34.39], [3.43, 13.6, 32.54], [3.34, 15.82, 32.39], [0.08, 15.8, 32.51], [0.25, 13.87, 32.38], [1.91, 0.13, 31.68], [2.09, 1.93, 31.7], [5.54, 1.99, 31.83], [5.3, 16.37, 31.78]], "relaxed_positions_A": [[3.48, 2.45, 6.86], [0.0, 1.28, 7.01], [5.48, 6.58, 7.25], [2.0, 7.98, 7.85], [-0.02, 3.25, 7.84], [4.33, 0.21, 9.49], [5.6, 3.7, 9.54], [2.17, 5.14, 10.26], [4.32, 2.18, 10.36], [0.84, 0.96, 10.51], [0.36, 7.94, 13.12], [3.72, 6.71, 13.24], [5.88, 3.72, 13.36], [2.45, 5.16, 14.02], [0.49, 0.43, 14.14], [1.18, 5.59, 15.69], [6.07, 0.85, 15.81], [2.64, 2.3, 16.47], [1.18, 7.54, 16.58], [4.54, 6.3, 16.71], [0.75, 5.09, 19.35], [4.11, 3.86, 19.47], [6.27, 0.87, 19.59], [2.84, 2.31, 20.24], [4.11, 5.81, 20.36], [1.57, 2.74, 21.92], [2.84, 6.24, 22.04], [6.27, 7.68, 22.7], [1.57, 4.69, 22.81], [4.93, 3.45, 22.94], [1.49, 2.36, 25.72], [4.83, 1.0, 25.69], [2.98, 6.02, 26.11], [6.22, 7.5, 26.6], [5.03, 2.89, 26.69], [4.99, 8.07, 28.32], [4.21, 3.16, 28.7], [0.28, 4.91, 28.95], [2.44, 1.98, 29.01], [6.14, -0.08, 28.8], [-0.14, 10.68, 6.86], [3.23, 9.51, 7.01], [1.85, 14.81, 7.25], [5.24, 16.21, 7.85], [3.21, 11.48, 7.84], [0.7, 8.44, 9.49], [1.97, 11.93, 9.54], [5.41, 13.37, 10.26], [0.7, 10.41, 10.36], [4.07, 9.19, 10.51], [3.59, 16.18, 13.12], [0.09, 14.94, 13.24], [2.25, 11.95, 13.36], [5.68, 13.39, 14.02], [3.72, 8.66, 14.14], [4.41, 13.82, 15.69], [2.45, 9.09, 15.81], [5.88, 10.53, 16.47], [4.41, 15.77, 16.58], [0.91, 14.53, 16.71], [3.99, 13.33, 19.35], [0.49, 12.09, 19.47], [2.64, 9.1, 19.59], [6.07, 10.54, 20.24], [0.49, 14.04, 20.36], [4.8, 10.97, 21.92], [6.07, 14.47, 22.04], [2.64, 15.91, 22.7], [4.8, 12.92, 22.81], [1.3, 11.69, 22.94], [4.1, 10.02, 25.33], [0.72, 8.98, 25.77], [6.43, 14.44, 25.63], [3.03, 16.05, 26.45], [0.42, 11.06, 26.23], [2.24, 16.34, 28.42], [6.0, 11.62, 27.85], [2.58, 12.88, 28.49], [4.76, 10.16, 28.77], [1.38, 9.25, 29.1], [-0.22, 8.31, 48.88], [-0.21, 10.36, 48.9], [3.31, 10.34, 48.69], [3.53, 8.6, 48.94], [4.83, 11.32, 48.3], [4.87, 13.25, 48.19], [1.59, 13.25, 48.26], [1.68, 11.04, 48.11], [4.92, 8.24, 46.27], [4.97, 10.44, 46.22], [1.62, 10.43, 46.23], [1.81, 8.54, 46.19], [3.13, 11.27, 45.46], [3.18, 13.19, 45.37], [-0.14, 13.22, 45.39], [0.0, 10.99, 45.33], [3.24, 8.22, 43.52], [3.26, 10.43, 43.49], [-0.07, 10.44, 43.47], [0.11, 8.53, 43.38], [1.45, 11.25, 42.66], [1.51, 13.17, 42.57], [5.02, 13.2, 42.55], [5.16, 10.98, 42.53], [1.56, 8.22, 40.72], [1.58, 10.43, 40.69], [5.11, 10.44, 40.67], [5.29, 8.53, 40.58], [-0.24, 11.25, 39.86], [-0.18, 13.17, 39.77], [3.33, 13.2, 39.75], [3.47, 10.98, 39.73], [-0.13, 8.22, 37.92], [-0.11, 10.43, 37.89], [3.42, 10.44, 37.87], [3.6, 8.53, 37.78], [4.94, 11.25, 37.06], [5.0, 13.17, 36.97], [1.65, 13.2, 36.95], [1.79, 10.98, 36.92], [5.04, 8.25, 35.13], [5.04, 10.47, 35.05], [1.74, 10.43, 35.09], [1.91, 8.51, 34.94], [3.2, 11.29, 34.26], [3.3, 13.18, 34.24], [-0.08, 13.17, 34.27], [0.13, 10.97, 34.21], [3.42, 8.29, 32.31], [3.31, 10.48, 32.22], [0.06, 10.5, 32.31], [0.22, 8.57, 32.12], [1.5, 11.35, 31.43], [1.59, 13.09, 31.86], [5.11, 13.13, 31.61], [5.26, 11.1, 31.75], [-0.09, 2.83, 48.88], [-0.08, 4.88, 48.9], [3.44, 4.86, 48.69], [3.66, 3.11, 48.94], [4.96, 5.83, 48.3], [5.0, 7.76, 48.19], [1.73, 7.76, 48.26], [1.81, 5.56, 48.11], [5.06, 2.75, 46.27], [5.1, 4.95, 46.22], [1.75, 4.94, 46.23], [1.95, 3.05, 46.19], [3.27, 5.78, 45.46], [3.32, 7.7, 45.37], [-0.01, 7.73, 45.39], [0.13, 5.5, 45.33], [3.38, 2.73, 43.52], [3.4, 4.94, 43.49], [0.06, 4.95, 43.47], [0.25, 3.04, 43.38], [1.58, 5.77, 42.66], [1.64, 7.68, 42.57], [5.15, 7.71, 42.55], [5.29, 5.5, 42.53], [1.69, 2.73, 40.72], [1.71, 4.94, 40.69], [5.24, 4.95, 40.67], [5.42, 3.04, 40.58], [-0.11, 5.77, 39.86], [-0.05, 7.68, 39.77], [3.46, 7.71, 39.75], [3.6, 5.5, 39.73], [0.01, 2.73, 37.92], [0.03, 4.94, 37.89], [3.55, 4.95, 37.87], [3.74, 3.04, 37.78], [5.07, 5.77, 37.06], [5.13, 7.68, 36.97], [1.78, 7.71, 36.95], [1.92, 5.5, 36.92], [5.18, 2.74, 35.1], [5.16, 4.95, 35.05], [1.87, 4.96, 35.07], [2.01, 3.04, 34.96], [3.35, 5.79, 34.23], [3.47, 7.68, 34.2], [0.03, 7.69, 34.18], [0.24, 5.49, 34.18], [3.46, 2.8, 32.33], [3.48, 4.99, 32.15], [0.17, 5.0, 32.29], [0.34, 3.08, 32.04], [1.63, 5.84, 31.45], [1.77, 7.56, 31.87], [5.27, 7.64, 31.23], [5.43, 5.57, 31.53], [-0.35, 13.8, 48.88], [-0.34, 15.85, 48.9], [3.18, 15.83, 48.69], [3.39, 14.09, 48.94], [5.09, 0.35, 48.3], [5.13, 2.27, 48.19], [1.86, 2.28, 48.26], [1.55, 16.53, 48.11], [4.79, 13.72, 46.27], [4.84, 15.93, 46.22], [1.49, 15.92, 46.23], [1.68, 14.03, 46.19], [3.4, 0.3, 45.46], [3.45, 2.22, 45.37], [0.13, 2.24, 45.39], [-0.13, 16.48, 45.33], [3.11, 13.7, 43.52], [3.13, 15.92, 43.49], [-0.2, 15.93, 43.47], [-0.02, 14.02, 43.38], [1.71, 0.28, 42.66], [1.77, 2.19, 42.57], [5.28, 2.22, 42.55], [5.03, 16.47, 42.53], [1.43, 13.7, 40.72], [1.45, 15.92, 40.69], [4.97, 15.93, 40.67], [5.16, 14.02, 40.58], [0.02, 0.28, 39.86], [0.08, 2.19, 39.77], [3.59, 2.22, 39.75], [3.34, 16.47, 39.73], [-0.26, 13.7, 37.92], [-0.24, 15.92, 37.89], [3.29, 15.93, 37.87], [3.47, 14.02, 37.78], [5.2, 0.28, 37.06], [5.26, 2.19, 36.97], [1.91, 2.22, 36.95], [1.66, 16.47, 36.92], [4.9, 13.74, 35.13], [4.88, 15.99, 35.05], [1.59, 15.96, 35.08], [1.76, 14.02, 34.97], [3.45, 0.32, 34.26], [3.55, 2.22, 34.17], [0.21, 2.21, 34.1], [-0.04, 16.47, 34.22], [3.21, 13.81, 32.36], [3.13, 16.04, 32.18], [-0.14, 16.01, 32.34], [0.05, 14.07, 32.2], [1.68, 0.32, 31.52], [1.9, 2.11, 31.47], [5.3, 2.24, 31.32], [5.09, 16.59, 31.61]], "largest_force_eV_per_A": 0.074}, "run_times": ["structure search with the learned potential PET-MAD and D3 (248 atoms): 614 s on 16 vCPUs (AMD EPYC).", "r²SCAN+rVV10 potentials and edges of a bulk crystal in our DFT code, 2 runs (8 to 10 atoms): 5 to 7 s each on 16 vCPUs (AMD EPYC).", "HSE06 band edges of a bulk crystal in our DFT code, 2 runs (8 to 10 atoms): 9 to 12 s each on 16 vCPUs (AMD EPYC, Intel Xeon).", "r²SCAN+rVV10 relaxation of a slab in our DFT code, 3 runs (80 to 248 atoms): 112 to 3,054 s each on 16 vCPUs (Intel Xeon).", "r²SCAN+rVV10 single point of a slab in our DFT code, 3 runs (80 to 248 atoms): 100 to 420 s each on 16 vCPUs (Intel Xeon)."]}